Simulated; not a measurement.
{"formula": "Sc3Ru2Cu", "space_group": "Cmmm", "property": "orbital make-up of the electronic states", "method": {"name": "r²SCAN, with Löwdin's projections of the states", "program": "our DFT code", "known_error": "In our tests on 61 crystals, our DFT code and VASP agreed within 0.05 eV on a centre and 1 point on a share nine times in ten, but another choice of orbitals often changes a share by 10 to 60% of itself, and typically moves a centre by 0.1 eV, or by 0.3 for an early metal's d and 0.7 for a metal's p."}, "notes": ["Our DFT code projects the states on free atoms' orbitals, made orthogonal by Löwdin's method, and our own script averages over energy, so counts and shares are approximate.", "A shell's centre is the mean energy of the middle 80% of its filled states, over all its element's atoms, and its marks are the means around their 10% and 90% points. Its count includes its share of the bonds, so a formally empty shell has one too.", "Energies are from the Fermi level, and states are counted down to −12 eV, or −17 for Sc 3d. A shell may have gaps between its marks, so its centre is a mean and needn't be a level. Weight in a distant band can pull a mark far out, and the centre too.", "Densities of states are of both spins, and are converged to about 5%, except beside narrow peaks and in dips. Those at the Fermi level are averaged over about 0.1 eV, so beside a steep edge they take in its tail.", "The rest of the states lies in shells that aren't named, such as most elements' outer s, or in no orbital, as between the atoms. Most metals' empty p shells aren't projected on, so their neighbours' counts and shares take in part of that weight.", "The d shell of Sc is wide enough to take in part of the neighbours' states, so its weight in the filled states and at the Fermi level can be too high."], "values": {"filled_shells": {"Sc 3d": {"electrons_per_atom": 1.8, "centre_eV": -2.03, "lower_mark_eV": -3.7, "upper_mark_eV": -0.5}, "Ru 4d": {"electrons_per_atom": 7.6, "centre_eV": -1.98, "lower_mark_eV": -3.3, "upper_mark_eV": -1.0}, "Cu 3d": {"electrons_per_atom": 9.7, "centre_eV": -3.42, "lower_mark_eV": -3.8, "upper_mark_eV": -2.6}}, "states_at_the_fermi_level_per_eV_per_atom": 0.41, "mean_states_per_eV_per_atom_in_ranges_from_the_fermi_level": {"−1.5 to 0 eV": 0.93, "−0.3 to 0 eV": 0.39, "0 to 0.3 eV": 0.41, "0 to 1.5 eV": 0.51}, "shares_at_the_fermi_level_percent": {"Sc 3d": 46, "Ru 4d": 20, "Cu 3d": 4, "the rest": 30}, "states_at_the_fermi_level_per_eV_per_atom_of_its_element": {"Sc 3d": 0.38, "Ru 4d": 0.24, "Cu 3d": 0.11}}, "structure": {"cell": {"a": 4.526, "b": 13.454, "c": 3.244}, "sites": [["Sc", "2a", 0, 0, 0], ["Sc", "4i", 0, 0.3285, 0], ["Ru", "4j", 0, 0.1638, 0.5], ["Cu", "2c", 0.5, 0, 0.5]], "relaxed_in": "r²SCAN", "starting_structure": "a guess, made by putting other elements into another crystal's structure, and relaxing or resizing it with learned potentials"}, "ground_state": {"method": "r²SCAN", "program": "our DFT code", "energy_above_hull_meV_per_atom": 3, "magnetic_order": "none"}, "notes_on_the_results": {"notes": ["Within 1.5 eV of the Fermi level the density of states, per eV and atom and averaged over about 0.1 eV, is highest (1.72) at −1.15 eV. Within 1.5 eV of the Fermi level it is lowest (0.38) at −0.15 eV."]}, "run_times": {"this_property": ["Our DFT code, r²SCAN single point with density of states (6 atoms, 704 k-points, 4,500-point k-mesh for the density of states): 27 s on 16 vCPUs (Intel Xeon)."]}}